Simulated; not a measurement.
{"formula": "Ba2GdCmO6", "space_group": "Fm-3m", "property": "Bader charges", "method": {"name": "r²SCAN, with Bader's analysis of the density", "program": "our DFT code", "known_error": "In our tests on over 100 crystals, our DFT code's and VASP's mean charges of an element differed by 0.01 e in the median, and by about 0.3 e at most, in perchlorates, where our DFT code's match a calculation with all the electrons."}, "notes": ["Sites are numbered by element in the order of the structure's list, and are given only where an element's atoms differ by 0.05 e or more.", "A range is over the atoms of one site, which the magnetic order or its distortion makes unlike.", "A Bader charge is not an oxidation state: in a salt it's usually smaller, and in an alloy it also counts how the atoms share the space.", "Our own script averages the atoms' charges, and gives any maximum of the density on a bond between two like atoms of a non-metal or metalloid to those atoms.", "Electrons between the atoms, as in an electride, count as an atom's unless the density has a maximum there.", "The values leave out spin–orbit coupling.", "The remaining notes are on the crystal's structure and ground state.", "Nearly all the compounds of Cm from which the hull is built are copies of like elements' compounds, so a missing competing phase is likelier than usual.", "A partly filled 5f shell has several states in r²SCAN, and a calculation can end in one that is up to 0.1 eV per atom above the lowest, with another gap and another ranking of the magnetic orders.", "The ground state's moments on curium are the spins alone, without the orbital moments that spin–orbit coupling brings. The real moments on curium, and their order, may be quite different, or they may vanish.", "r²SCAN can choose the wrong magnetic order in a metal."], "caution": "The crystal's structure or ground state is in some doubt; see the notes after the results.", "values": {"mean_charges_e": {"Ba": 1.6, "Gd": 2.11, "Cm": 2.32, "O": -1.27}, "charges_of_unlike_sites_e": {"O": {"from": -1.29, "to": -1.23}}, "mean_basin_volumes_Å3": {"Ba": 24.9, "Gd": 13.6, "Cm": 14.1, "O": 15.0}}, "structure": {"cell": {"a": 8.754}, "sites": [["Ba", "8c", 0.25, 0.25, 0.25], ["Gd", "4a", 0, 0, 0], ["Cm", "4b", 0.5, 0.5, 0.5], ["O", "24e", 0.2552, 0, 0]], "relaxed_in": "r²SCAN", "starting_structure": "a guess, made by putting other elements into another crystal's structure, with its cell estimated from like compounds, by learned potentials and a fit to DFT's volumes"}, "ground_state": {"method": "r²SCAN", "program": "our DFT code", "energy_above_hull_meV_per_atom": 34, "magnetic_order": "antiferromagnetic", "kind_of_order_is_decided_in_this_method": false}, "notes_on_the_results": {"notes": ["The remaining notes are on the crystal's structure and ground state.", "The magnetic order is undecided, since the lowest states are too close to rank with confidence.", "In its magnetic order, a distortion strains the crystal by up to 1.2% and shifts atoms by up to 0.04 Å, which is averaged out in the structure that is given.", "r²SCAN puts the filled 5f levels of curium too high and the empty ones too low, which can close a gap. Such salts are usually insulators, so the real crystal may well have a gap."]}, "run_times": {"this_property": ["Our DFT code, r²SCAN single point with Bader charges (40 atoms, 128 k-points, spin-polarised): 71 s on 16 vCPUs (Intel Xeon)."]}}